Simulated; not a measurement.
{"formula": "IrSiS", "space_group": "P2_1/c", "property": "effective masses", "method": {"name": "r²SCAN without spin–orbit coupling or phonons, as the bare bands' conductivity masses, averaged over each edge's carriers at 300 K", "program": "The DFT code and BoltzTraP2 26.3.1", "known_error": "In our tests against HSE06 with spin–orbit coupling, r²SCAN's mean masses were 8% off for the electrons of 12 semiconductors and 13% off for the holes of nine, which were mostly too light."}, "notes": ["A carrier's mass is the harmonic mean over directions.", "The distance to the next band is the least at one k-point, among the states within 0.1 eV of the edge.", "Spin–orbit coupling on its heavy atoms can change the masses markedly.", "Spin–orbit coupling splits a degenerate valence top, and can make the holes' density-of-states mass lighter.", "Coordinates of k are in the reciprocal axes of the conventional cell.", "The remaining notes are on the crystal's structure and ground state.", "The gap in r²SCAN is typically 20 to 30% too narrow, by our tests."], "caution": "Some of these results are doubtful; see the notes after them.", "structure": {"cell": {"a": 5.861, "b": 5.896, "c": 5.954, "beta": 111.6}, "sites": [["Ir", "4e", 0.2283, 0.005, 0.2079], ["Si", "4e", 0.1606, 0.1304, 0.8164], ["S", "4e", 0.3392, 0.6126, 0.1355]], "relaxed_in": "r²SCAN", "starting_structure": "a guess, made by putting other elements into another crystal's structure, and relaxing or resizing it with learned potentials"}, "values": {"electron_mass_mₑ": 0.99, "electron_masses_by_direction_mₑ": {"at 2° from the normal to the bc plane": 0.56, "along b": 1.4, "at 2° from c": 1.8}, "electron_density_of_states_mass_mₑ": 2.4, "effective_density_of_conduction_states_at_300_K_per_cm3": 9.4e+19, "conduction_bottom_at": "Γ", "distance_to_the_next_conduction_band_eV": 0.12, "hole_mass_mₑ": 0.42, "hole_masses_by_direction_mₑ": {"at 5° from the normal to the bc plane": 1.1, "across that direction": 0.32}, "hole_density_of_states_mass_mₑ": 1.1, "effective_density_of_valence_states_at_300_K_per_cm3": 2.8e+19, "valence_top_at": "zone-boundary point k = (0, 0.5, 0.5)", "distance_to_the_next_valence_band_eV": 0.0}, "ground_state": {"method": "r²SCAN", "program": "dft", "energy_above_hull_meV_per_atom": 0, "magnetic_order": "none"}, "notes_on_the_results": {"notes": ["Two bands meet at the valence top.", "HSE06 puts the conduction bottom near k = (0.1, 0.36, −0.32), so the electrons' masses may differ from these."]}, "run_times": {"this_property": ["r²SCAN single point with band energies, 5 runs (12 atoms, 48 k-points): from 7 s (bands at 90 k-points) to 13 s (bands at 320 k-points) on 16 vCPUs (AMD EPYC), summing to 56 s.", "BoltzTraP2, band interpolation and Boltzmann transport (12 atoms, 4 bands, 594 irreducible k-points): 9 s on 4 vCPUs (AMD EPYC).", "Together these used 16 vCPU-minutes."]}}